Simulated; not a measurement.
{"material": "Pnma MoGe₂(001) on I-42d AgGaTe₂(101)", "family": "metals on semiconductors and insulators", "design": {"substrate": "AgGaTe2", "film": "MoGe2", "fit": 1}, "method": "One abrupt interface between two stoichiometric slabs in vacuum, at 0 K, with the film strained to the substrate. Indices are on the axes of each space group's standard setting. Each crystal was relaxed beforehand in r²SCAN+rVV10 in VASP. The learned potential PET-MAD ranked its faces and endings, and with D3 chose the arrangement, and but for magnetic metals and some other magnets set the film's thinning and inner displacements and each slab's far face, which DFT holds as they are. r²SCAN+rVV10 in our DFT code (PAW, 480 eV, dipole correction) relaxed up to 6 Å on each side of the interface, and the same atoms of each slab alone, for up to three pairs of endings. The values are those of the pair with the highest work of separation less the cost of its two cuts, which is the potential's less what the bare slabs gain in DFT. Band edges are those of the unstrained bulk crystals in HSE06, plus any spin–orbit shift from r²SCAN in VASP, lined up by the atoms' potentials in each slab's middle, and followed to the interface along any field there.", "check_against_measurements": {"summary": "The barriers were compared with published measurements on 249 pairs, whatever face was measured and with a pair's two barriers related by its measured gap, and were 0.45 eV off for electrons and 0.53 for holes (root mean square), with the largest misses on wide gaps. Their differences between two substrates under one metal beat predicting none, though for electrons only narrowly without the gaps of over 5 eV, but those between two metals on one substrate didn't: they were 0.44 eV off against 0.38, though 70% of those measured at 0.2 eV or more had the right sign. The works were compared with those of 62 pairs, mostly from liquid drops on ceramics or glass and then raised by 28% (the median by which the solid metals' calculated surface energies exceed their liquids' measured surface tensions), and were 0.76 J/m² too high on average, most of all on nitrides, SiC and diamond, and their differences were worse than predicting none (1.04 against 0.54 J/m²). The dipole is unchecked. Where two metals' barriers were calculated to differ by 0.65 eV or more, the measured difference was typically a third of that, so a ranking of metals is the calculation's, and may not hold in real contacts. The 25 electron barriers that were calculated at 0.6 eV or less, with 1.5 eV or more for holes, were 0.5 eV too low on average. About a fifth of the library was added after this comparison: most of its magnets, ordered alloys and semimetals, every crystal of over 24 atoms, and those with Pr, Nd or a noble gas. Eleven electron barriers with those metals, seven of them Cr's, were then 0.77 eV off, or 0.43 without Cr on BN, which was 2.2 eV too low. Three more were stopped unfinished.", "properties": {"electron barrier": {"bar": "missed, with an error in a change of substrate of 0.63 eV, against a bar of 0.40 and 1.31 for predicting no change", "least_change_taken_as_resolved": "0.65 eV"}, "hole barrier": {"bar": "missed, with an error in a change of substrate of 0.80 eV, against a bar of 0.40 and 1.71 for predicting no change", "least_change_taken_as_resolved": "0.8 eV"}}, "failed": {"a barrier's change between two metals on one substrate": "an error of 0.44 eV, against a bar of 0.40 and 0.38 for predicting no change", "work of separation": "an error in a change of 1.04 J/m², against a bar of 0.45 and 0.54 for predicting no change"}}, "known_limit": "Against measurements of liquid metals on crystals with a gap, this method's works of separation did worse than predicting no change. They are those of ideal, clean faces, and can be many times the measured ones, above all on diamond, SiC and nitrides. Our DFT code often warns that a k-mesh, which is shifted off Γ, lacks the crystal's symmetry. For 107 bulk crystals with that warning, the HSE06 gaps were within 0.1 eV of VASP's. Its effect on the slabs is untested.", "warnings": ["Nothing tests how far the two crystals would react in time, or whether this interface could be grown. Other faces, endings or oxygen contents can give very different values."], "caution": "Some of these results are doubtful; see the notes after them.", "substrate": {"formula": "AgGaTe2", "space_group": "I-42d", "lattice_lengths_A": [6.32, 6.32, 12.068], "face": "(101)", "cells_in_the_ending": 1, "outer_planes_before_relaxing": "Ag, Te at 0.7 Å, Ag at 1.4 Å, Te at 2.2 Å", "on_the_relaxed_bare_face": "each element's outermost atom lies at a depth of 0.0 Å for Te, 0.7 Å for Ag and 2.4 Å for Ga", "hse06_gap_eV": 1.06, "r2scan_rvv10_gap_without_spin_orbit_coupling_eV": 0.77, "spin_orbit_coupling_included": true, "bare_ionisation_energy_eV": 5.11, "bare_electron_affinity_eV": 4.05}, "film": {"formula": "MoGe2", "space_group": "Pnma", "lattice_lengths_A": [6.334, 3.451, 8.56], "face": "(001)", "cells_in_the_ending": 1, "outer_planes_before_relaxing": "Ge, Mo at 0.3 Å, Mo at 1.7 Å, Ge at 2.0 Å", "on_the_relaxed_bare_face": "each element's outermost atom lies at a depth of 0.0 Å for Ge and 0.3 Å for Mo", "note": "The lattice lengths are the unstrained crystal's, and the bare levels the strained film's.", "bare_work_function_eV": 4.27}, "fit": "4 cells of MoGe₂(001) on 2 of AgGaTe₂(101), with [100] along [010], in 86.1 Å² and 136 atoms; the film is strained by −0.2% and −1.3% in the plane and +0.5% along its normal", "values": {"electron_barrier_eV": 0.7, "hole_barrier_eV": 0.36, "work_of_separation_J_per_m2": 1.51, "shortest_distance_across_A": 2.53, "interface_dipole_eV": -0.48}, "standard_errors": {"work_of_separation_J_per_m2": 0.02, "electron_barrier_eV": 0.03, "hole_barrier_eV": 0.03, "interface_dipole_eV": 0.08, "shortest_distance_across_A": 0.02}, "definitions": {"electron_barrier_eV": "The substrate's conduction edge less the Fermi level.", "hole_barrier_eV": "The Fermi level less the substrate's valence edge.", "work_of_separation_J_per_m2": "The energy to part the interface into two relaxed slabs, with the film still strained.", "shortest_distance_across_A": "The shortest distance between an atom of the substrate and one of the film.", "interface_dipole_eV": "How far joining raises the film's levels against the substrate's, from where a common vacuum level puts them.", "standard_errors": "Rough allowances for tied endings, a field in a slab, charge in r²SCAN's bands or a semimetal's gap on the k-mesh. They aren't statistical, and leave out the method's own error."}, "search": ["the learned potential PET-MAD, with D3's dispersion, relaxed 96 placings of 4 pairs of endings, and has a work of separation of 1.61 J/m² for this one", "AgGaTe₂ ends, before relaxing and in one cell of its face, in Ag, Te at 0.7 Å, Ag at 1.4 Å, Te at 2.2 Å", "MoGe₂ ends, before relaxing and in one cell of its face, in Ge, Mo at 0.3 Å, Mo at 1.7 Å, Ge at 2.0 Å"], "other_endings": ["in the same DFT with AgGaTe₂ ending in Te, Ga at 0.6 Å, Te at 1.3 Å, Ga at 2.0 Å, which ranks 0.05 J/m² behind: electron barrier 0.76 eV, hole barrier 0.30 eV, dipole −0.65 eV and work of separation 1.46 J/m², with a bare ionisation energy of 5.22 eV for AgGaTe₂ and Ge–Ga nearest across (its joined cell's furthest atom, of Ga, moved 1.93 Å; less sure, for a rearranged joined cell and the start of a reaction or of mixing)", "in the same DFT with MoGe₂ ending in Ge, Ge at 0.7 Å, Ge at 1.5 Å, Mo at 1.8 Å, which ranks 0.57 J/m² behind: electron barrier 0.66 eV, hole barrier 0.39 eV, dipole +0.27 eV and work of separation 0.88 J/m², with a bare work function of 4.98 eV for MoGe₂ and Ge–Ag nearest across (its joined cell's furthest atom, of Ag, moved 1.44 Å; less sure, for a rearranged joined cell and a rearranged bare slab)", "another pair of endings ties with the first, in this ranking or in the potential's alone, so its values could have come first"], "bonding": "shortest distance across 2.53 Å (Ge–Ag, the film's atom first); contacts within 1.17 times their covalent radii and 0.7 Å of both atoms' shortest: Ge–Ag 7.0 per nm² at 2.53–2.92 Å, Mo–Te 5.8 per nm² at 2.61–3.25 Å, Mo–Ag 10.5 per nm² at 2.86–3.27 Å", "structure": {"cell_A": [[6.32, 0.0, 0.0], [0.0, 13.622, 0.0], [0.0, 0.0, 48.0]], "symbols": "Te Ga Te Ga Te Ag Te Ag Te Ga Te Ga Te Ag Te Ag Te Ga Te Ga Te Ag Te Ag Te Ga Te Ga Te Ag Te Ag Te Ga Te Ga Te Ag Te Ag Te Ga Te Ga Te Ag Te Ag Te Ga Te Ga Te Ag Te Ag Te Ga Te Ga Te Ag Te Ag Ge Ge Ge Mo Mo Ge Ge Ge Ge Mo Mo Ge Ge Ge Ge Mo Mo Ge Ge Ge Ge Mo Mo Ge Ge Ge Ge Mo Mo Ge Ge Ge Ge Mo Mo Ge Ge Ge Ge Mo Mo Ge Ge Ge Ge Mo Mo Ge Ge Ge Ge Mo Mo Ge Ge Ge Ge Mo Mo Ge Ge Ge Ge Mo Mo Ge Ge Ge Ge Mo Mo Ge", "substrate_atoms": 64, "positions_from_the_learned_potential_A": [[1.66, 1.26, 6.75], [2.77, 3.21, 7.96], [1.59, 5.49, 7.69], [6.29, 0.6, 8.62], [4.86, 2.74, 9.38], [0.14, 4.96, 10.0], [1.43, 0.06, 10.76], [3.13, 2.13, 11.46], [1.58, 4.28, 12.28], [3.16, 6.29, 12.88], [4.85, 1.55, 13.58], [6.32, 3.62, 14.28], [4.74, 5.64, 14.88], [3.16, 0.95, 15.68], [1.47, 3.02, 16.38], [3.16, 5.09, 17.08], [4.74, 0.4, 17.88], [6.32, 2.41, 18.48], [4.85, 4.48, 19.18], [6.32, 6.55, 19.88], [1.58, 1.76, 20.48], [3.16, 3.88, 21.28], [1.47, 5.95, 21.98], [6.32, 1.21, 22.68], [4.75, 3.36, 23.51], [6.32, 5.38, 24.17], [1.74, 0.73, 24.71], [3.51, 2.64, 25.84], [1.55, 4.55, 26.4], [0.33, 13.17, 26.97], [2.78, 0.79, 28.01], [5.95, 2.45, 26.85], [4.82, 8.07, 6.75], [5.93, 10.02, 7.96], [4.75, 12.3, 7.69], [3.13, 7.41, 8.62], [1.7, 9.55, 9.38], [3.3, 11.77, 10.0], [4.59, 6.87, 10.76], [6.29, 8.94, 11.46], [4.74, 11.09, 12.28], [6.32, 13.1, 12.88], [1.69, 8.36, 13.58], [3.16, 10.43, 14.28], [1.58, 12.45, 14.88], [6.32, 7.76, 15.68], [4.63, 9.83, 16.38], [0.0, 11.9, 17.08], [1.58, 7.21, 17.88], [3.16, 9.22, 18.48], [1.69, 11.29, 19.18], [3.16, 13.36, 19.88], [4.74, 8.57, 20.48], [6.32, 10.69, 21.28], [4.63, 12.76, 21.98], [3.16, 8.02, 22.68], [1.57, 10.11, 23.4], [3.04, 12.21, 23.96], [4.71, 7.3, 24.97], [6.26, 9.37, 25.33], [4.82, 11.52, 25.77], [2.63, 6.41, 28.17], [1.63, 9.21, 27.37], [3.07, 11.51, 27.9], [4.37, 6.11, 41.25], [6.18, 4.41, 40.5], [1.8, 6.12, 39.48], [3.76, 4.42, 39.25], [0.56, 4.42, 37.92], [4.89, 6.12, 37.61], [3.0, 4.42, 36.8], [1.28, 6.12, 36.08], [5.69, 4.43, 35.3], [3.7, 6.12, 34.97], [0.54, 6.12, 33.62], [2.53, 4.43, 33.26], [4.44, 6.11, 32.5], [6.18, 4.43, 31.74], [1.7, 6.12, 30.86], [3.77, 4.46, 30.64], [0.51, 4.48, 29.22], [5.0, 6.14, 29.03], [4.37, 2.71, 41.25], [6.18, 1.0, 40.5], [1.8, 2.72, 39.48], [3.76, 1.01, 39.25], [0.56, 1.02, 37.92], [4.89, 2.72, 37.61], [3.0, 1.02, 36.8], [1.28, 2.72, 36.08], [5.69, 1.02, 35.3], [3.7, 2.72, 34.97], [0.55, 2.74, 33.61], [2.54, 1.02, 33.26], [4.43, 2.74, 32.48], [6.19, 1.04, 31.81], [1.76, 2.82, 30.81], [3.72, 1.01, 30.64], [0.58, 1.03, 29.41], [5.01, 2.74, 29.21], [4.37, 12.92, 41.25], [6.18, 11.22, 40.5], [1.8, 12.94, 39.48], [3.76, 11.23, 39.25], [0.56, 11.23, 37.92], [4.89, 12.93, 37.61], [3.0, 11.23, 36.8], [1.28, 12.93, 36.08], [5.69, 11.24, 35.3], [3.7, 12.93, 34.97], [0.55, 12.93, 33.62], [2.54, 11.23, 33.27], [4.45, 12.94, 32.5], [6.17, 11.2, 31.78], [1.71, 12.88, 30.94], [3.74, 11.23, 30.71], [0.58, 11.1, 29.33], [5.12, 12.89, 29.3], [4.37, 9.52, 41.25], [6.18, 7.81, 40.5], [1.8, 9.53, 39.48], [3.76, 7.82, 39.25], [0.56, 7.83, 37.92], [4.89, 9.53, 37.61], [3.0, 7.83, 36.8], [1.28, 9.53, 36.08], [5.69, 7.83, 35.3], [3.7, 9.53, 34.97], [0.55, 9.53, 33.62], [2.54, 7.81, 33.27], [4.43, 9.51, 32.5], [6.16, 7.82, 31.81], [1.75, 9.49, 30.95], [3.74, 7.78, 30.66], [0.45, 7.86, 29.38], [4.91, 9.54, 29.22]], "relaxed_positions_A": [[1.66, 1.26, 6.75], [2.77, 3.21, 7.96], [1.59, 5.49, 7.69], [6.29, 0.6, 8.62], [4.86, 2.74, 9.38], [0.14, 4.96, 10.0], [1.43, 0.06, 10.76], [3.13, 2.13, 11.46], [1.58, 4.28, 12.28], [3.16, 6.29, 12.88], [4.85, 1.55, 13.58], [6.32, 3.62, 14.28], [4.74, 5.64, 14.88], [3.16, 0.95, 15.68], [1.47, 3.02, 16.38], [3.16, 5.09, 17.08], [4.74, 0.4, 17.88], [6.32, 2.41, 18.48], [4.85, 4.48, 19.18], [6.32, 6.55, 19.88], [1.58, 1.76, 20.48], [3.16, 3.88, 21.28], [1.47, 5.95, 21.98], [6.32, 1.21, 22.68], [4.76, 3.36, 23.47], [6.32, 5.36, 24.13], [1.74, 0.72, 24.72], [3.6, 2.59, 25.83], [1.58, 4.49, 26.28], [0.16, 13.3, 26.94], [2.76, 0.75, 28.05], [6.04, 2.52, 26.95], [4.82, 8.07, 6.75], [5.93, 10.02, 7.96], [4.75, 12.3, 7.69], [3.13, 7.41, 8.62], [1.7, 9.55, 9.38], [3.3, 11.77, 10.0], [4.59, 6.87, 10.76], [6.29, 8.94, 11.46], [4.74, 11.09, 12.28], [6.32, 13.1, 12.88], [1.69, 8.36, 13.58], [3.16, 10.43, 14.28], [1.58, 12.45, 14.88], [6.32, 7.76, 15.68], [4.63, 9.83, 16.38], [0.0, 11.9, 17.08], [1.58, 7.21, 17.88], [3.16, 9.22, 18.48], [1.69, 11.29, 19.18], [3.16, 13.36, 19.88], [4.74, 8.57, 20.48], [6.32, 10.69, 21.28], [4.63, 12.76, 21.98], [3.16, 8.02, 22.68], [1.57, 10.08, 23.39], [3.0, 12.21, 23.94], [4.72, 7.27, 24.98], [6.25, 9.35, 25.32], [4.8, 11.5, 25.72], [2.51, 6.32, 28.18], [1.59, 9.21, 27.39], [3.16, 11.44, 27.93], [4.38, 6.13, 41.28], [6.18, 4.42, 40.53], [1.8, 6.14, 39.52], [3.76, 4.43, 39.29], [0.56, 4.44, 37.96], [4.89, 6.14, 37.65], [3.0, 4.44, 36.83], [1.28, 6.14, 36.11], [5.69, 4.44, 35.33], [3.71, 6.14, 35.0], [0.54, 6.13, 33.65], [2.53, 4.44, 33.29], [4.42, 6.13, 32.53], [6.16, 4.45, 31.8], [1.7, 6.14, 30.98], [3.74, 4.47, 30.68], [0.49, 4.5, 29.34], [4.95, 6.14, 29.07], [4.38, 2.72, 41.28], [6.18, 1.02, 40.53], [1.8, 2.73, 39.52], [3.76, 1.03, 39.29], [0.56, 1.03, 37.96], [4.89, 2.73, 37.65], [3.0, 1.03, 36.83], [1.28, 2.73, 36.11], [5.69, 1.04, 35.33], [3.71, 2.73, 35.0], [0.55, 2.75, 33.64], [2.53, 1.04, 33.3], [4.42, 2.75, 32.51], [6.16, 1.04, 31.84], [1.73, 2.81, 30.97], [3.69, 1.03, 30.68], [0.57, 1.05, 29.45], [4.98, 2.76, 29.23], [4.38, 12.94, 41.28], [6.18, 11.23, 40.53], [1.8, 12.95, 39.52], [3.76, 11.24, 39.29], [0.56, 11.25, 37.96], [4.89, 12.95, 37.65], [3.0, 11.25, 36.83], [1.28, 12.95, 36.11], [5.69, 11.25, 35.33], [3.71, 12.95, 35.0], [0.55, 12.94, 33.64], [2.54, 11.24, 33.3], [4.44, 12.96, 32.53], [6.17, 11.22, 31.82], [1.72, 12.9, 31.02], [3.73, 11.24, 30.73], [0.59, 11.15, 29.37], [5.1, 12.93, 29.31], [4.38, 9.53, 41.28], [6.18, 7.83, 40.53], [1.8, 9.54, 39.52], [3.76, 7.84, 39.29], [0.56, 7.84, 37.96], [4.89, 9.54, 37.65], [3.0, 7.84, 36.83], [1.28, 9.54, 36.11], [5.69, 7.85, 35.33], [3.71, 9.54, 35.0], [0.55, 9.54, 33.65], [2.53, 7.83, 33.3], [4.42, 9.53, 32.53], [6.14, 7.84, 31.85], [1.73, 9.5, 31.02], [3.72, 7.8, 30.71], [0.43, 7.84, 29.43], [4.91, 9.54, 29.23]], "largest_force_eV_per_A": 0.044}, "notes_on_the_results": {"warnings": ["The joined cell has rearranged, moving an atom of Te in AgGaTe₂ by 2.3 Å, and another search could end elsewhere.", "Alone, the slab of AgGaTe₂ has rearranged, moving an atom of Ag by 1.3 Å. Its bare levels are that slab's, and the work is measured against it."]}, "run_times": ["structure search with the learned potential PET-MAD and D3 (136 atoms): 436 s on 16 vCPUs (AMD EPYC).", "r²SCAN+rVV10 potentials and edges of a bulk crystal in our DFT code (8 atoms): 8 s on 16 vCPUs (AMD EPYC).", "HSE06 band edges of a bulk crystal in our DFT code (8 atoms): 13 s on 16 vCPUs (AMD EPYC).", "r²SCAN+rVV10 relaxation of a slab in our DFT code, 7 runs (64 to 136 atoms): 171 to 2,013 s each on 16 vCPUs (AMD EPYC, Intel Xeon).", "r²SCAN+rVV10 single point of a slab in our DFT code, 3 runs (136 atoms): 511 to 616 s each on 60 vCPUs (Intel Xeon).", "r²SCAN+rVV10 single point of a slab in our DFT code, 4 runs (64 to 72 atoms): 107 to 333 s each on 16 vCPUs (AMD EPYC, Intel Xeon)."]}